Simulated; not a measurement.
{"reaction": "Al(CH3CH(CH3)O)(CH3)2 + Zn(C2H5)2 → Al(C2H5)(CH3)2 + Zn(CH3CH(CH3)O)(C2H5)", "what": "Exchange of ligands in the gas: CH3CH(CH3)O on Al changes places with C2H5 on the Zn of Zn(C2H5)2.", "abbreviations": {"CH3CH(CH3)O": "isopropoxide"}, "about": "One reaction of two uncharged molecules in the gas. The first is a precursor for atomic layer or chemical vapour deposition, a fragment of one or the product of its earlier exchanges, and the other a co-reactant, etchant, by-product or radical that it may meet. Such reactions run where doses overlap, and are only analogues of those on a surface. The reaction was listed by rule, so the same pair may react faster in another way, and its molecules may never have been made. Each is taken as a monomer, though some, such as BH3 and many of Al's, dimerise. Formulas show which atoms are joined, and no multiple bonds.", "method": {"program": "PySCF 2.15.1, in Gaussian basis sets with density fitting. Elements beyond Kr have scalar-relativistic core potentials, and lighter ones no relativity.", "search": "The learned potential OrbMol-v2 searched each molecule's shapes, conformers and spins. It sought the path from random guesses with the bonds half made, and by drawing the free molecules together, and followed each saddle down on both sides. Isomers of one complex are taken to interconvert freely.", "structures": "The lowest few forms of each molecule and the lowest path's saddles were relaxed in ωB97X-D3(BJ), in def2-TZVP with def2-SVP on C and H. So were that path's intermediates, and the reactants' complex and the deepest one where the potential binds them by over 34 kJ/mol, in one whole spin. That functional also gave the harmonic vibrations (by finite differences), the dipoles, the Mayer bond orders and the Hirshfeld charges, whose free atoms are spherical, spin-restricted Hartree–Fock ones.", "energies": "Single points on those structures in def2-TZVPD, with no counterpoise correction. ωB97M-V is the main method, and each molecule has the spin that is lowest in it. Open shells are unrestricted, and so is a singlet saddle, pair's complex or molecule with a partly filled d shell, where ωB97X-D3(BJ) finds that lower. Those states were tested for stability only in that functional, from which the others start. The d⁰ molecules of Cr, Ru and Os were tested too, unless a doubt says otherwise, but are taken as open shells only where all four functionals prefer that by 8 kJ/mol or more, since exact exchange favours it. Other singlet molecules are restricted and untested. r²SCAN has no exact exchange, and usually puts barriers too low. Spin–orbit coupling is left out, but for the levels of free O, OH and halogen atoms, which are from separate first-order PBE0 runs in our DFT code.", "CCSD(T)": "On restricted Hartree–Fock orbitals with a frozen core, in def2-TZVPP, plus MP2's change on going to def2-QZVPP. It isn't extrapolated to a complete basis. Transition metals' outer s and p shells, and the d shells of Ga to Br and In to I, are correlated in these valence bases with no counterpoise correction, which overbinds their saddles and complexes (by up to 26 kJ/mol, or 39%, in a few tests in MP2).", "thermal_terms": "Ideal gases at 1 bar, of rigid rotors with unscaled harmonic vibrations, each in one conformer. The entropy of modes under about 100 cm⁻¹ is damped by Grimme's formula. All the methods share these terms.", "rates": "Transition-state theory from the free reactants over each saddle, with Eckart's tunnelling. That is in series with their meeting, as hard spheres 5 Å across, and with the products' parting, by detailed balance with such a meeting (or for a single product, with its falling apart at kT/h). They're forward rates, in the limit of high pressure, with any complex in a steady state. An error of 10 kJ/mol changes one eightfold at 300 °C. The shared entropies' error can be tenfold too, and isn't in the spread."}, "known_errors": ["Against measurements on small molecules, ωB97M-V missed three of our five marks. Its reaction enthalpies are off by 7 kJ/mol on average (8%) in 27 cases with no transition metal, which passed, and by 20 (24%) in 14 with one, which missed. Its 16 rates of abstraction are off threefold on average, which passed. Its 12 other rates are off twentyfold, and their changes between like cases by 106%, which missed. The worst are its only two of transition metals: Ti(NMe2)4 with NH3 is ten million times too slow, for no known reason, and Fe(CO)4 with H2, which changes spin, 20,000 times too fast. Its 20 activation energies are off by 7 kJ/mol (42%), which missed. In that order CCSD(T), which lacks that Ti case, is off by 6%, 16%, elevenfold, eightfold and 21%. Four more cases have no calculated rate. Nearly all the rates are of silanes and germanes, and none is of Mo, W, Ru, Rh or Ir, nor of an exchange between centres, a silylation, an addition to an oxo or a transfer of O.", "In 47 random cases with a rate, most of them small, a separate search from other random starts gave one over ten times higher in 1 (2%), by 300,000 times, and over ten times lower in 2.", "DFT refines only the potential's lowest saddle for a stage, unless that fails. "], "molecules": {"Al(CH3CH(CH3)O)(CH3)2": {"spin": "singlet", "reacting_bonds": ["Al–O 1.70 Å, order 1.14"], "charges_e": ["Al +0.61"], "dipole_D": 0.99, "symmetry_number": 1}, "Zn(C2H5)2": {"spin": "singlet", "reacting_bonds": ["Zn–C 1.96 Å, order 0.97"], "charges_e": ["Zn +0.48"], "dipole_D": 0.13, "symmetry_number": 2}, "Al(C2H5)(CH3)2": {"spin": "singlet", "reacting_bonds": ["Al–C 1.96 Å, order 1.01"], "charges_e": ["Al +0.58"], "dipole_D": 0.1, "symmetry_number": 1}, "Zn(CH3CH(CH3)O)(C2H5)": {"spin": "singlet", "reacting_bonds": ["Zn–O 1.78 Å, order 0.89"], "charges_e": ["Zn +0.53"], "dipole_D": 1.41, "symmetry_number": 1}}, "reaction_enthalpy_at_298_K_kJ_mol": {"ωB97M-V": 78.1, "PW6B95-D3(BJ)": 77.1, "PBE0-D3(BJ)": 74.3, "r²SCAN-D4": 74.6, "CCSD(T)": 79.9, "range": "5.6 kJ/mol, 7% of their mean size", "signs": "agree"}, "of_which_zero_point_kJ_mol": -2.1, "reaction_entropy_at_298_K_J_mol_K": 3.1, "ωB97M-V_reaction_free_energy_at_1_bar_kJ_mol": {"100 °C": 76.9, "200 °C": 76.7, "300 °C": 76.4, "400 °C": 76.1}, "paths": [{"whole_spin": "singlet", "tries": 100, "path": "The lowest found. A lower one may exist.", "stages": [{"no_barrier": "On the potential the free reactants can fall together into an intermediate with both the old and the new bonds with no barrier. ωB97X-D3(BJ) single points at 24 places on that approach, from +5 to -114 kJ/mol over those molecules in their lowest spins, show none over 4 kJ/mol, though one between two of them wouldn't show, and that functional and basis tend to bind more than ωB97M-V does."}, {"no_barrier": "On the potential the free products can fall together into an intermediate with both the old and the new bonds with no barrier. ωB97X-D3(BJ) single points at 22 places on that approach, from +5 to -187 kJ/mol over those molecules in their lowest spins, show none over 4 kJ/mol, though one between two of them wouldn't show, and that functional and basis tend to bind more than ωB97M-V does."}], "lowest_complexes_found": [{"what": "the products' complex", "enthalpy_over_the_free_reactants_at_298_K_kJ_mol": {"ωB97M-V": -89.4, "PW6B95-D3(BJ)": -90.3, "PBE0-D3(BJ)": -90.0, "r²SCAN-D4": -92.6, "range": "3.2 kJ/mol, 4% of their mean size", "signs": "agree"}, "entropy_at_298_K_J_mol_K": -210.8, "parting": ["Al–O 1.82 Å, order 0.58", "Zn–C 3.59 Å, order 0.00"], "forming": ["Al–C 1.97 Å, order 1.02", "Zn–O 1.96 Å, order 0.43"], "other_bonds_between_the_two": ["C–Zn 2.17 Å, order 0.54"], "charge_on_the_first_reactants_atoms_e": -0.05}, {"what": "an intermediate with both the old and the new bonds", "enthalpy_over_the_free_reactants_at_298_K_kJ_mol": {"ωB97M-V": -85.8, "PW6B95-D3(BJ)": -85.3, "PBE0-D3(BJ)": -88.4, "r²SCAN-D4": -90.4, "range": "5.1 kJ/mol, 6% of their mean size", "signs": "agree"}, "entropy_at_298_K_J_mol_K": -209.4, "parting": ["Al–O 1.82 Å, order 0.57", "Zn–C 2.18 Å, order 0.50"], "forming": ["Al–C 2.14 Å, order 0.57", "Zn–O 1.95 Å, order 0.44"], "charge_on_the_first_reactants_atoms_e": -0.16}, {"what": "the reactants' complex", "enthalpy_over_the_free_reactants_at_298_K_kJ_mol": {"ωB97M-V": -54.5, "PW6B95-D3(BJ)": -54.4, "PBE0-D3(BJ)": -50.0, "r²SCAN-D4": -53.9, "range": "4.5 kJ/mol, 8% of their mean size", "signs": "agree"}, "entropy_at_298_K_J_mol_K": -211.3, "parting": ["Al–O 1.73 Å, order 0.88", "Zn–C 1.99 Å, order 0.93"], "forming": ["Al–C 3.34 Å, order 0.00", "Zn–O 2.28 Å, order 0.16"], "other_bonds_between_the_two": ["Al–C 2.68 Å, order 0.19"], "charge_on_the_first_reactants_atoms_e": 0.03}]}], "rates": {"no_saddle": "The methods enter only by the reaction's free energy, so their agreement says nothing of the rate's error.", "°C": [100, 200, 300, 400], "log10_rate_constant_cm3_per_molecule_and_s": {"ωB97M-V": [-20.3, -17.9, -16.4, -15.3], "PW6B95-D3(BJ)": [-20.2, -17.8, -16.3, -15.2], "PBE0-D3(BJ)": [-19.8, -17.5, -16.1, -15.0], "r²SCAN-D4": [-19.8, -17.6, -16.1, -15.0], "CCSD(T)": [-20.5, -18.1, -16.6, -15.4], "range": [0.7, 0.6, 0.5, 0.4]}, "ωB97M-V_log10_chance_per_collision": [-10.8, -8.4, -6.9, -5.9], "ωB97M-V_limited_at_300_°C_by": "the products' parting, so this is only a ceiling, and the need to line up can make the real rate far lower"}, "run_times": ["search over shapes, conformers and spins, with the learned potential OrbMol-v2, 4 runs (15 to 20 atoms): 30 to 70 s each on 4 vCPUs (AMD EPYC).", "ωB97X-D3(BJ) relaxations and vibrations, and single points in four functionals, in PySCF, 3 runs (15 to 20 atoms): 303 to 940 s each on 8 vCPUs (AMD EPYC, Intel Xeon).", "ωB97X-D3(BJ) relaxations and vibrations, and single points in four functionals, in PySCF (16 atoms): 486 s on 4 vCPUs (AMD EPYC).", "search for a reaction's path, with the learned potential OrbMol-v2 (35 atoms): 1,693 s on 16 vCPUs (AMD EPYC).", "ωB97X-D3(BJ) single points along a path, in PySCF, 2 runs (35 atoms): 740 to 844 s each on 16 vCPUs (AMD EPYC).", "ωB97X-D3(BJ) relaxation of a complex, its vibrations, and single points in four functionals, in PySCF, 3 runs (35 atoms): 3,355 to 4,883 s each on 16 vCPUs (AMD EPYC).", "CCSD(T) in a triple-zeta basis, and MP2 in that and a quadruple-zeta one, in PySCF, 3 runs (15 to 20 atoms): 735 to 2,099 s each on 16 vCPUs (AMD EPYC, Intel Xeon).", "CCSD(T) in a triple-zeta basis, and MP2 in that and a quadruple-zeta one, in PySCF (19 atoms): 3,510 s on 32 vCPUs (AMD EPYC)."]}